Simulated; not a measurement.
{"material": "Pm-3m HoTl(110) on Pca2₁ ZrO₂(110)", "family": "metals on semiconductors and insulators", "design": {"substrate": "ZrO2 Pca2_1", "film": "HoTl", "fit": 1}, "method": "One abrupt interface between two stoichiometric slabs in vacuum, at 0 K, with the film strained to the substrate. Indices are on the axes of each space group's standard setting. Each crystal was relaxed beforehand in r²SCAN+rVV10 in VASP. The learned potential PET-MAD ranked its faces and endings, and with D3 chose the arrangement, and but for magnetic metals and some other magnets set the film's thinning and inner displacements and each slab's far face, which DFT holds as they are. r²SCAN+rVV10 in our DFT code (PAW, 480 eV, dipole correction) relaxed up to 6 Å on each side of the interface, and the same atoms of each slab alone, for up to three pairs of endings. The values are those of the pair with the highest work of separation less the cost of its two cuts, which is the potential's less what the bare slabs gain in DFT. Band edges are those of the unstrained bulk crystals in HSE06, plus any spin–orbit shift from r²SCAN in VASP, lined up by the atoms' potentials in each slab's middle, and followed to the interface along any field there.", "check_against_measurements": {"summary": "The barriers were compared with published measurements on 249 pairs, whatever face was measured and with a pair's two barriers related by its measured gap, and were 0.45 eV off for electrons and 0.53 for holes (root mean square), with the largest misses on wide gaps. Their differences between two substrates under one metal beat predicting none, though for electrons only narrowly without the gaps of over 5 eV, but those between two metals on one substrate didn't: they were 0.44 eV off against 0.38, though 70% of those measured at 0.2 eV or more had the right sign. The works were compared with those of 62 pairs, mostly from liquid drops on ceramics or glass and then raised by 28% (the median by which the solid metals' calculated surface energies exceed their liquids' measured surface tensions), and were 0.76 J/m² too high on average, most of all on nitrides, SiC and diamond, and their differences were worse than predicting none (1.04 against 0.54 J/m²). The dipole is unchecked. Where two metals' barriers were calculated to differ by 0.65 eV or more, the measured difference was typically a third of that, so a ranking of metals is the calculation's, and may not hold in real contacts. The 25 electron barriers that were calculated at 0.6 eV or less, with 1.5 eV or more for holes, were 0.5 eV too low on average. About a fifth of the library was added after this comparison: most of its magnets, ordered alloys and semimetals, every crystal of over 24 atoms, and those with Pr, Nd or a noble gas. Eleven electron barriers with those metals, seven of them Cr's, were then 0.77 eV off, or 0.43 without Cr on BN, which was 2.2 eV too low. Three more were stopped unfinished.", "properties": {"electron barrier": {"bar": "missed, with an error in a change of substrate of 0.63 eV, against a bar of 0.40 and 1.31 for predicting no change", "least_change_taken_as_resolved": "0.65 eV"}, "hole barrier": {"bar": "missed, with an error in a change of substrate of 0.80 eV, against a bar of 0.40 and 1.71 for predicting no change", "least_change_taken_as_resolved": "0.8 eV"}}, "failed": {"a barrier's change between two metals on one substrate": "an error of 0.44 eV, against a bar of 0.40 and 0.38 for predicting no change", "work of separation": "an error in a change of 1.04 J/m², against a bar of 0.45 and 0.54 for predicting no change"}}, "known_limit": "Against measurements of liquid metals on crystals with a gap, this method's works of separation did worse than predicting no change. They are those of ideal, clean faces, and can be many times the measured ones, above all on diamond, SiC and nitrides. Where our DFT code holds a lanthanide's 4f shell in the core, it uses pslibrary's PAW files with an added f projector. That projector was set by agreement with VASP, so a repeat in VASP isn't wholly independent.", "warnings": ["The 4f electrons of Ho are held in the core, as for a trivalent atom, by pslibrary's PAW files with an added f projector that was set by agreement with VASP.", "Nothing tests how far the two crystals would react in time, or whether this interface could be grown. Other faces, endings or oxygen contents can give very different values."], "substrate": {"formula": "ZrO2", "space_group": "Pca2_1", "lattice_lengths_A": [5.272, 5.064, 5.085], "face": "(110)", "cells_in_the_ending": 1, "outer_planes_before_relaxing": "ZrO₃, Zr at 0.4 Å, O at 0.9 Å, O at 1.3 Å", "on_the_relaxed_bare_face": "each element's outermost atom lies at a depth of 0.0 Å for O and 0.4 Å for Zr", "hse06_gap_eV": 5.5, "r2scan_rvv10_gap_without_spin_orbit_coupling_eV": 4.39, "spin_orbit_coupling_included": true, "bare_ionisation_energy_eV": 6.95, "bare_electron_affinity_eV": 1.45}, "film": {"formula": "HoTl", "space_group": "Pm-3m", "lattice_lengths_A": [3.731, 3.731, 3.731], "face": "(110)", "cells_in_the_ending": 1, "outer_planes_before_relaxing": "HoTl, HoTl at 2.6 Å", "on_the_relaxed_bare_face": "each element's outermost atom lies at a depth of 0.0 Å for Tl and 0.1 Å for Ho", "note": "The lattice lengths are the unstrained crystal's, and the bare levels the strained film's.", "bare_work_function_eV": 3.85}, "fit": "2 cells of HoTl(110) on 1 of ZrO₂(110), with [1-10] along [001], in 37.2 Å² and 80 atoms; the film is strained by −2.0% and −3.6% in the plane and +2.8% along its normal", "values": {"electron_barrier_eV": 0.9, "hole_barrier_eV": 4.6, "work_of_separation_J_per_m2": 2.66, "shortest_distance_across_A": 2.15, "interface_dipole_eV": 1.5}, "standard_errors": {}, "definitions": {"electron_barrier_eV": "The substrate's conduction edge less the Fermi level.", "hole_barrier_eV": "The Fermi level less the substrate's valence edge.", "work_of_separation_J_per_m2": "The energy to part the interface into two relaxed slabs, with the film still strained.", "shortest_distance_across_A": "The shortest distance between an atom of the substrate and one of the film.", "interface_dipole_eV": "How far joining raises the film's levels against the substrate's, from where a common vacuum level puts them."}, "search": ["the learned potential PET-MAD, with D3's dispersion, relaxed 32 placings of 2 pairs of endings, and has a work of separation of 2.80 J/m² for this one", "ZrO₂ ends, before relaxing and in one cell of its face, in ZrO₃, Zr at 0.4 Å, O at 0.9 Å, O at 1.3 Å", "HoTl ends, before relaxing and in one cell of its face, in HoTl, HoTl at 2.6 Å", "the potential has no spin, and was given Y in place of Ho"], "other_endings": ["in the same DFT with ZrO₂ ending in O, Zr₂O at 0.6 Å, O₂ at 0.9 Å, ZrO₃ at 2.4 Å, which ranks 0.15 J/m² behind: electron barrier 0.71 eV, hole barrier 4.79 eV, dipole +1.58 eV and work of separation 2.66 J/m², with a bare ionisation energy of 7.05 eV for ZrO₂ and Ho–O nearest across (its joined cell's furthest atom, of Ho, moved 0.83 Å)"], "bonding": "shortest distance across 2.15 Å (Ho–O, the film's atom first); contacts within 1.17 times their covalent radii and 0.7 Å of both atoms' shortest: Ho–O 10.8 per nm² at 2.15–2.30 Å, Tl–Zr 5.4 per nm² at 3.01–3.03 Å", "structure": {"cell_A": [[5.085, 0.0, 0.0], [0.0, 7.31, 0.0], [0.0, 0.0, 44.8]], "symbols": "O O O Zr Zr O O Zr Zr O O O O O O Zr Zr O O Zr Zr O O O O O O Zr Zr O O Zr Zr O O O O O O Zr Zr O O Zr Zr O O O O O O Zr Zr O O Zr Zr O O O Ho Tl Ho Tl Ho Tl Ho Tl Ho Tl Ho Tl Ho Tl Ho Tl Ho Tl Ho Tl", "substrate_atoms": 60, "positions_from_the_learned_potential_A": [[1.22, 3.36, 7.28], [3.44, 0.46, 7.31], [3.85, 3.26, 7.49], [0.04, 4.95, 7.73], [5.02, 1.58, 7.76], [0.86, 6.87, 7.82], [3.31, 5.37, 8.64], [2.55, 3.38, 9.06], [2.57, 7.21, 9.08], [1.28, 1.69, 9.39], [0.77, 4.56, 9.5], [3.85, 1.62, 9.51], [1.26, 6.86, 10.88], [3.26, 3.97, 10.93], [3.81, 6.76, 11.04], [0.03, 1.26, 11.2], [5.07, 5.09, 11.34], [0.71, 3.1, 11.8], [3.25, 1.59, 12.25], [2.55, 6.93, 12.76], [2.55, 3.4, 12.88], [1.27, 5.25, 13.01], [0.71, 0.7, 13.11], [3.81, 5.11, 13.14], [1.27, 3.08, 14.56], [3.25, 0.18, 14.59], [3.81, 2.94, 14.68], [0.01, 4.8, 14.81], [0.01, 1.26, 14.93], [0.71, 6.6, 15.45], [3.25, 5.1, 15.9], [2.55, 3.13, 16.41], [2.55, 6.9, 16.54], [1.27, 1.45, 16.66], [0.71, 4.2, 16.76], [3.81, 1.31, 16.79], [1.27, 6.58, 18.21], [3.25, 3.69, 18.24], [3.81, 6.45, 18.34], [0.01, 0.99, 18.46], [0.01, 4.77, 18.59], [0.71, 2.8, 19.1], [3.29, 1.29, 19.61], [2.55, 6.62, 20.02], [2.55, 3.1, 20.14], [1.25, 4.97, 20.33], [0.75, 0.42, 20.43], [3.78, 4.83, 20.48], [1.27, 2.81, 21.84], [3.32, 7.12, 21.88], [3.8, 2.71, 21.98], [0.0, 4.5, 22.1], [5.05, 0.99, 22.2], [0.73, 6.29, 22.78], [3.42, 4.82, 23.6], [2.5, 2.84, 23.67], [2.5, 6.72, 23.77], [1.21, 1.17, 23.91], [0.74, 3.86, 24.04], [3.74, 1.1, 24.04], [4.93, 4.74, 37.48], [2.39, 6.56, 37.52], [2.4, 4.75, 34.65], [4.94, 6.58, 34.71], [4.94, 4.76, 31.93], [2.4, 6.58, 31.93], [2.38, 4.74, 29.34], [4.92, 6.58, 28.93], [4.82, 4.77, 25.66], [2.34, 6.49, 26.76], [4.93, 1.08, 37.48], [2.39, 2.91, 37.52], [2.4, 1.1, 34.65], [4.94, 2.93, 34.71], [4.94, 1.1, 31.93], [2.4, 2.93, 31.93], [2.38, 1.1, 29.28], [4.92, 2.94, 28.9], [5.03, 1.14, 25.81], [2.5, 2.98, 26.76]], "relaxed_positions_A": [[1.22, 3.36, 7.28], [3.44, 0.46, 7.31], [3.85, 3.26, 7.49], [0.04, 4.95, 7.73], [5.02, 1.58, 7.76], [0.86, 6.87, 7.82], [3.31, 5.37, 8.64], [2.55, 3.38, 9.06], [2.57, 7.21, 9.08], [1.28, 1.69, 9.39], [0.77, 4.56, 9.5], [3.85, 1.62, 9.51], [1.26, 6.86, 10.88], [3.26, 3.97, 10.93], [3.81, 6.76, 11.04], [0.03, 1.26, 11.2], [5.07, 5.09, 11.34], [0.71, 3.1, 11.8], [3.25, 1.59, 12.25], [2.55, 6.93, 12.76], [2.55, 3.4, 12.88], [1.27, 5.25, 13.01], [0.71, 0.7, 13.11], [3.81, 5.11, 13.14], [1.27, 3.08, 14.56], [3.25, 0.18, 14.59], [3.81, 2.94, 14.68], [0.01, 4.8, 14.81], [0.01, 1.26, 14.93], [0.71, 6.6, 15.45], [3.25, 5.1, 15.9], [2.55, 3.13, 16.41], [2.55, 6.9, 16.54], [1.27, 1.45, 16.66], [0.71, 4.2, 16.76], [3.81, 1.31, 16.79], [1.27, 6.58, 18.21], [3.25, 3.69, 18.24], [3.81, 6.45, 18.34], [0.01, 0.99, 18.46], [0.01, 4.77, 18.59], [0.71, 2.8, 19.1], [3.28, 1.3, 19.59], [2.54, 6.64, 20.05], [2.54, 3.1, 20.19], [1.28, 4.94, 20.29], [0.74, 0.45, 20.38], [3.81, 4.81, 20.47], [1.26, 2.79, 21.9], [3.29, 7.07, 21.89], [3.79, 2.71, 22.02], [0.05, 4.49, 22.13], [5.04, 0.97, 22.23], [0.75, 6.37, 22.57], [3.75, 4.81, 23.7], [2.55, 2.77, 23.75], [2.43, 6.5, 23.76], [1.23, 1.14, 23.92], [1.26, 4.4, 23.96], [3.76, 0.92, 24.04], [4.95, 4.65, 37.47], [2.41, 6.47, 37.51], [2.42, 4.66, 34.65], [4.96, 6.49, 34.7], [4.96, 4.67, 31.92], [2.42, 6.49, 31.92], [2.4, 4.66, 29.33], [4.95, 6.49, 29.01], [4.99, 4.65, 25.63], [2.46, 6.43, 26.77], [4.95, 0.99, 37.47], [2.41, 2.82, 37.51], [2.42, 1.01, 34.65], [4.96, 2.84, 34.7], [4.96, 1.01, 31.92], [2.42, 2.84, 31.92], [2.4, 1.01, 29.27], [4.96, 2.84, 28.99], [5.03, 1.01, 25.78], [2.49, 2.88, 26.78]], "largest_force_eV_per_A": 0.033}, "run_times": ["structure search with the learned potential PET-MAD and D3 (80 atoms): 165 s on 16 vCPUs (AMD EPYC).", "r²SCAN+rVV10 potentials and edges of a bulk crystal in our DFT code (12 atoms): 8 s on 16 vCPUs (Intel Xeon).", "HSE06 band edges of a bulk crystal in our DFT code (12 atoms): 8 s on 16 vCPUs (AMD EPYC).", "r²SCAN+rVV10 relaxation of a slab in our DFT code, 5 runs (20 to 80 atoms): 40 to 494 s each on 16 vCPUs (AMD EPYC, Intel Xeon).", "r²SCAN+rVV10 single point of a slab in our DFT code, 5 runs (20 to 80 atoms): 35 to 159 s each on 16 vCPUs (Intel Xeon)."]}